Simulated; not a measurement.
{"subject": "Diffusion of O along the Σ9 (221)[1-10] symmetric tilt boundary of Rh (fcc)", "series": ["Solutes and the host's own atoms diffusing along the Σ9 (221)[1-10] symmetric tilt boundary of Rh (fcc), in which the moving element changes", "Diffusion of O along grain boundaries of Rh (fcc), in which the boundary changes", "Diffusion of O along the Σ9 (221)[1-10] symmetric tilt boundary of metals, in which the host changes"], "method": "Plane-wave PAW r²SCAN, at a cutoff of 540 eV, with no spin–orbit coupling, zero-point energy, tunnelling or entropy. The periodic cell has 152 sites and one defect, 9.7 Å from its images. Its size is fixed, as are the atoms at its second boundary, 12.3 Å away. The perfect crystal's cell has 108 sites, and meshes that are about as dense. A learned potential proposed the defect's forms and the hops between them, some of several atoms at once, within about 4.5 Å of the boundary. An optimiser of ours then relaxed on r²SCAN's forces the forms that might be lowest, and the forms and saddles of the lowest routes, aiming at 0.03 eV/Å, on 4 k-points and with a Gaussian smearing of 0.25 eV. Those runs had no spin. Hops in which atoms pass from site to site in a ring round the cell were left out. Each relaxed hop was traced from end to end, in steps that move no atom by more than about 1 Å, so a short one may have no points but its ends and its top. No frequencies were calculated. Each energy is a single point on 28 k-points, with a search for lower electronic states, extrapolated from a smearing of 0.15 eV. There the program solves a few k-points and interpolates to the rest, and the search's trials take a coarser mesh. The other methods are such single points on r²SCAN's deciding structures, on 28 k-points, scaled to their own volume of Rh: PBEsol (510 eV, lengths × 0.9943) and RPBE (510 eV, lengths × 1.0142). Lengths, charges and moments are r²SCAN's. A route is a chain of hops that carries O on without end, at least partly along the named direction, and its migration barrier is its highest point over that defect's lowest form. Each activation energy counts from the lowest state in its own cell, so where the boundary binds the mover it can have a higher one than the crystal and still carry more. An activation energy adds the cost of forming that defect from the lowest state of O in the same cell, with the host's atoms taken from or given to the perfect crystal. O was made to travel only as an interstitial.", "known_errors": "In random cases without a gap, a second search, twice as hard and on another potential, changed the easiest direction's value by 0.03 eV on average (2% of the mean value), and by over 0.1 eV in 4 of 32, and the other direction's by 0.02 eV on average (1% of the mean value), and by over 0.1 eV in 3 of 32. In tests, mostly of metals' grain boundaries, a new search in a cell of about twice the area changed the easiest direction's value by 0.15 eV on average (8% of the mean value), and by over 0.1 eV in 7 of 12, and the other direction's by 0.13 eV on average (6% of the mean value), and by over 0.1 eV in 3 of 11. One ordered boundary or interface at 0 K isn't a real one, which is more disordered and has many routes.", "lab_check": "This sort missed its lab check, of activation energies in metals. Differences between guests in one metal were off by 0.41 eV, or 148% of their measured size. Differences between metals' self-diffusion were off by 0.50 eV, or 54% of their measured size. Most guests' measurements are of the triple product, which includes segregation, and were compared with the route's top over the guest in the perfect crystal. The median of three of our higher-energy boundaries stood for a polycrystal. Each was taken in its easiest direction, though a real polycrystal needs the harder ones too.", "clean_boundary": {"method": "r²SCAN", "crystal": "fcc", "sigma": 9, "disorientation_deg": 38.94, "energy_J_m2": 1.179, "excess_volume_A": 0.27, "work_of_separation_J_m2": 3.84, "roomiest_hole_radius_A": 2.08, "roomiest_hole_radius_in_the_bulk_A": 1.9, "repeat_in_coincidence_cells": 1, "found_by": "A search of 1,850 trials on interatomic potentials, ranked by the learned PET-MAD, varied the grains' slide, the boundary's number of atoms and its repeat, at the crystal's composition. r²SCAN relaxed the lowest candidates, and this is the lowest of those that ended soundly, or the simplest that ties with it."}, "in_the_perfect_crystal": [{"defect": "O on a site", "searched": {"PET-MAD": {"starts": 5, "forms": 1}, "r²SCAN": {"forms": 1}}, "forms": [{"form": "A", "O": {"neighbours_A": {"Rh": [1.97, 1.97, 1.97]}, "next_atom_beyond_those_A": 2.9, "Voronoi_volume_A3": 12.9, "from_the_nearest_Rh_site_A": 1.05, "Bader_charge_e": -0.8}, "over_the_lowest_form_eV": {"r²SCAN": 0.0}}], "lowest_form_over_the_lowest_state_of_O_here_eV": {"r²SCAN": 0.28, "PBEsol": 0.25, "RPBE": 0.17}}, {"defect": "O as an interstitial", "searched": {"PET-MAD": {"starts": 23, "forms": 2, "paths": 8}, "r²SCAN": {"forms": 2, "paths": 1}}, "forms": [{"form": "A", "O": {"neighbours_A": {"Rh": [1.91, 1.91, 1.91, 1.91]}, "next_atom_beyond_those_A": 3.17, "Voronoi_volume_A3": 10.2, "Bader_charge_e": -0.87}, "over_the_lowest_form_eV": {"r²SCAN": 0.0}}, {"form": "B", "O": {"neighbours_A": {"Rh": [2.05, 2.05, 2.05, 2.05, 2.05, 2.05]}, "next_atom_beyond_those_A": 3.33, "Voronoi_volume_A3": 8.6, "Bader_charge_e": -0.92}, "over_the_lowest_form_eV": {"r²SCAN": 0.99}}], "lowest_form_over_the_lowest_state_of_O_here_eV": {"r²SCAN": 0.0, "PBEsol": 0.0, "RPBE": 0.0}, "main_hops": [{"hop": 1, "between_forms": ["A", "B"], "atoms_that_move_A": [["O", 1.64]], "O_at_the_top": {"neighbours_A": {"Rh": [1.88, 1.88, 1.88]}, "next_atom_beyond_those_A": 2.52, "Voronoi_volume_A3": 9.6, "Bader_charge_e": -0.89}, "top_over_its_two_ends_eV": {"r²SCAN": [1.53, 0.53]}, "top_over_the_lowest_form_eV": {"r²SCAN": 1.53}}], "lowest_route_in_any_direction": {"hops_in_a_repeat": 2, "repeat_A": 2.69, "highest_hop": 1, "migration_barrier_eV": {"r²SCAN": 1.53, "PBEsol": 1.48, "RPBE": 1.33}}}], "at_the_boundary": [{"defect": "O on a site", "searched": {"PET-MAD": {"starts": 23, "forms": 12}, "r²SCAN": {"forms": 2}}, "forms": [{"form": "A", "O": {"height_A": 0.85, "neighbours_A": {"Rh": [1.98, 2.0, 2.01]}, "next_atom_beyond_those_A": 2.8, "Voronoi_volume_A3": 13.4, "from_the_nearest_Rh_site_A": 1.09, "Bader_charge_e": -0.84}, "over_the_lowest_form_eV": {"r²SCAN": 0.0}}], "lowest_form_over_the_lowest_state_of_O_here_eV": {"r²SCAN": 0.43, "PBEsol": 0.53, "RPBE": 0.36}}, {"defect": "O as an interstitial", "searched": {"PET-MAD": {"starts": 71, "forms": 21, "paths": 111}, "r²SCAN": {"forms": 6, "paths": 5, "further_tops_looked_at": 2}}, "forms": [{"form": "A", "O": {"height_A": 0.92, "neighbours_A": {"Rh": [2.04, 2.07, 2.07, 2.08, 2.09]}, "next_atom_beyond_those_A": 3.02, "Voronoi_volume_A3": 11.0, "Bader_charge_e": -0.88}, "over_the_lowest_form_eV": {"r²SCAN": 0.0}}, {"form": "B", "O": {"height_A": 0.81, "neighbours_A": {"Rh": [2.02, 2.03, 2.04, 2.12]}, "next_atom_beyond_those_A": 2.52, "Voronoi_volume_A3": 10.7, "Bader_charge_e": -0.89}, "over_the_lowest_form_eV": {"r²SCAN": 0.05}}, {"form": "C", "O": {"height_A": 0.41, "neighbours_A": {"Rh": [2.05, 2.07, 2.07, 2.14, 2.14]}, "next_atom_beyond_those_A": 2.84, "Voronoi_volume_A3": 10.5, "Bader_charge_e": -0.9}, "over_the_lowest_form_eV": {"r²SCAN": 0.05}}, {"form": "D", "O": {"height_A": 1.93, "neighbours_A": {"Rh": [1.94, 1.94, 1.94, 1.97]}, "next_atom_beyond_those_A": 2.6, "Voronoi_volume_A3": 10.3, "Bader_charge_e": -0.87}, "over_the_lowest_form_eV": {"r²SCAN": 0.55}}, {"form": "E", "O": {"height_A": 0.47, "neighbours_A": {"Rh": [1.96, 1.97, 1.99, 2.05, 2.05]}, "next_atom_beyond_those_A": 2.94, "Voronoi_volume_A3": 10.0, "Bader_charge_e": -0.91}, "over_the_lowest_form_eV": {"r²SCAN": 0.62}}], "lowest_form_over_the_lowest_state_of_O_here_eV": {"r²SCAN": 0.0, "PBEsol": 0.0, "RPBE": 0.0}, "main_hops": [{"hop": 1, "between_forms": ["A", "B"], "atoms_that_move_A": [["O", 1.53]], "O_at_the_top": {"height_A": 0.63, "neighbours_A": {"Rh": [2.02, 2.03, 2.05, 2.26, 2.42]}, "next_atom_beyond_those_A": 2.69, "Voronoi_volume_A3": 10.9, "Bader_charge_e": -0.89}, "top_over_its_two_ends_eV": {"r²SCAN": [0.19, 0.14]}, "top_over_the_lowest_form_eV": {"r²SCAN": 0.19}}, {"hop": 2, "between_forms": ["C", "B"], "atoms_that_move_A": [["O", 1.2]], "O_at_the_top": {"height_A": 0.37, "neighbours_A": {"Rh": [2.06, 2.07, 2.1, 2.37, 2.42, 2.44, 2.6, 2.61]}, "next_atom_beyond_those_A": 3.17, "Voronoi_volume_A3": 10.7, "Bader_charge_e": -0.89}, "top_over_its_two_ends_eV": {"r²SCAN": [0.18, 0.18]}, "top_over_the_lowest_form_eV": {"r²SCAN": 0.23}}, {"hop": 3, "between_forms": ["C", "E"], "atoms_that_move_A": [["O", 1.01]], "O_at_the_top": {"height_A": 0.13, "neighbours_A": {"Rh": [2.0, 2.0, 2.02, 2.02, 2.22, 2.56]}, "next_atom_beyond_those_A": 3.03, "Voronoi_volume_A3": 10.1, "Bader_charge_e": -0.93}, "top_over_its_two_ends_eV": {"r²SCAN": [0.69, 0.12]}, "top_over_the_lowest_form_eV": {"r²SCAN": 0.75}}, {"hop": 4, "between_forms": ["D", "E"], "atoms_that_move_A": [["O", 2.03]], "O_at_the_top": {"height_A": 1.11, "neighbours_A": {"Rh": [1.93, 2.0, 2.01]}, "next_atom_beyond_those_A": 2.34, "Voronoi_volume_A3": 11.3, "Bader_charge_e": -0.88}, "top_over_its_two_ends_eV": {"r²SCAN": [0.73, 0.66]}, "top_over_the_lowest_form_eV": {"r²SCAN": 1.28}}, {"hop": 5, "between_forms": ["B", "D"], "atoms_that_move_A": [["O", 2.27]], "O_at_the_top": {"height_A": 0.94, "neighbours_A": {"Rh": [1.86, 1.86, 1.87]}, "next_atom_beyond_those_A": 2.27, "Voronoi_volume_A3": 10.8, "Bader_charge_e": -0.87}, "top_over_its_two_ends_eV": {"r²SCAN": [1.48, 0.98]}, "top_over_the_lowest_form_eV": {"r²SCAN": 1.53}}], "lowest_route_along_[1-10]": {"hops_in_a_repeat": 2, "repeat_A": {"[1-10]": 2.69, "[11-4]": 0.0}, "highest_hop": 1, "migration_barrier_eV": {"r²SCAN": 0.19, "PBEsol": 0.18, "RPBE": 0.17}}, "lowest_route_along_[11-4]": {"hops_in_a_repeat": 8, "repeat_A": {"[1-10]": 2.69, "[11-4]": 8.06}, "highest_hop": 5, "migration_barrier_eV": {"r²SCAN": 1.53, "PBEsol": 1.74, "RPBE": 1.38}}}], "result": {"in the perfect crystal": {"carried_in_r²SCAN_by": "O as an interstitial", "activation_energy_eV": {"r²SCAN": 1.53, "PBEsol": 1.48, "RPBE": 1.33}}, "along [1-10]": {"carried_in_r²SCAN_by": "O as an interstitial", "activation_energy_eV": {"r²SCAN": 0.19, "PBEsol": 0.18, "RPBE": 0.17}}, "along [11-4]": {"carried_in_r²SCAN_by": "O as an interstitial", "activation_energy_eV": {"r²SCAN": 1.53, "PBEsol": 1.74, "RPBE": 1.38}}, "segregation_energy_eV_negative_if_bound": {"r²SCAN": -0.98, "PBEsol": -1.23, "RPBE": -0.96}, "easiest_top_over_the_lowest_state_in_the_perfect_crystal_eV": {"r²SCAN": -0.8, "PBEsol": -1.06, "RPBE": -0.79}, "easiest_direction_less_the_perfect_crystal_eV": {"r²SCAN": -1.34, "PBEsol": -1.3, "RPBE": -1.16}, "agreement": "The methods agree on the sign. In r²SCAN, PBEsol and RPBE the activation energy is lower along the boundary. They span 0.18 eV, or 13% of the largest.", "with_the_segregation_energy_counted": {"about": "That difference plus the segregation energy is the change in the activation energy of the flux of O, while it's dilute and in equilibrium with the perfect crystal. A strongly bound one soon fills its sites, and then gains less.", "easiest_direction_less_the_perfect_crystal_eV": {"r²SCAN": -2.32, "PBEsol": -2.54, "RPBE": -2.12}, "agreement": "The methods agree on the sign. In r²SCAN, PBEsol and RPBE that flux has a lower activation energy along the boundary. They span 0.42 eV, or 17% of the largest."}, "log10_rates": {"about": "The common logarithm of (kT/h) exp(−E/kT), per second, with that activation energy as E. The prefactor is assumed, and entropies and correlation are left out, so it may be off by a few powers of ten.", "at_100_C": {"easiest direction": {"r²SCAN": 10.3, "PBEsol": 10.5, "RPBE": 10.6, "spread": 0.3}, "perfect crystal": {"r²SCAN": -7.8, "PBEsol": -7.1, "RPBE": -5.1, "spread": 2.7}}, "at_400_C": {"easiest direction": {"r²SCAN": 11.7, "PBEsol": 11.8, "RPBE": 11.9, "spread": 0.2}, "perfect crystal": {"r²SCAN": 1.7, "PBEsol": 2.1, "RPBE": 3.2, "spread": 1.5}}}}, "structures": {"of": "O as an interstitial, at the boundary, relaxed in r²SCAN", "cell_A": [[5.3749, 8.0623, 0.0], [-5.3749, 8.0623, 0.0], [0.0, 0.0, 24.6096]], "boundary_at_z_A": 12.3, "symbols": "Rh Rh Rh Rh Rh Rh Rh Rh Rh Rh Rh Rh Rh Rh Rh Rh Rh Rh Rh Rh Rh Rh Rh Rh Rh Rh Rh Rh Rh Rh Rh Rh Rh Rh Rh Rh Rh Rh Rh Rh Rh Rh Rh Rh Rh Rh Rh Rh Rh Rh Rh Rh Rh Rh Rh Rh Rh Rh Rh Rh Rh Rh Rh Rh Rh Rh Rh Rh Rh Rh Rh Rh Rh Rh Rh Rh Rh Rh Rh Rh Rh Rh Rh Rh Rh Rh Rh Rh Rh Rh Rh Rh Rh Rh Rh Rh Rh Rh Rh Rh Rh Rh Rh Rh Rh Rh Rh Rh Rh Rh Rh Rh Rh Rh Rh Rh Rh Rh Rh Rh Rh Rh Rh Rh Rh Rh Rh Rh Rh Rh Rh Rh Rh Rh Rh Rh Rh Rh Rh Rh Rh Rh Rh Rh Rh Rh Rh Rh Rh Rh Rh Rh O", "lowest_form_A": [[-2.02, 10.11, 0.55], [-0.67, 12.27, 1.1], [-2.02, 14.61, 1.68], [-0.67, 10.58, 22.92], [-2.02, 8.24, 23.51], [-0.67, 14.14, 24.06], [0.67, 2.05, 0.55], [2.02, 4.21, 1.1], [0.67, 6.54, 1.68], [2.02, 2.51, 22.92], [0.67, 0.18, 23.51], [2.02, 6.08, 24.06], [0.67, 10.11, 0.55], [2.02, 12.27, 1.1], [0.67, 14.61, 1.68], [2.02, 10.58, 22.92], [0.67, 8.24, 23.51], [2.02, 14.14, 24.06], [3.36, 10.11, 0.55], [4.7, 12.27, 1.1], [3.36, 14.61, 1.68], [4.7, 10.58, 22.92], [3.36, 8.24, 23.51], [4.7, 14.14, 24.06], [-0.67, 8.73, 2.36], [-2.02, 10.98, 3.01], [-0.67, 13.23, 3.6], [-2.02, 15.46, 4.24], [-0.67, 9.63, 4.89], [-2.02, 11.89, 5.51], [-0.67, 14.11, 6.14], [-2.02, 8.27, 6.77], [-0.67, 10.53, 7.39], [-2.02, 12.78, 8.04], [-0.68, 15.0, 8.68], [-2.01, 9.19, 9.27], [-0.67, 11.44, 9.92], [-2.02, 13.63, 10.6], [-0.68, 15.95, 11.19], [-2.0, 10.09, 11.74], [-0.68, 14.04, 12.84], [-2.02, 11.92, 13.43], [-0.66, 9.58, 13.99], [-2.03, 15.45, 14.67], [-0.67, 13.21, 15.33], [-2.01, 10.97, 15.94], [-0.67, 8.72, 16.56], [-2.02, 14.55, 17.22], [-0.67, 12.3, 17.84], [-2.01, 10.08, 18.47], [-0.67, 15.92, 19.1], [-2.02, 13.66, 19.71], [-0.67, 11.42, 20.37], [-2.02, 9.2, 21.0], [-0.67, 15.01, 21.6], [-2.02, 12.76, 22.25], [2.02, 0.67, 2.36], [0.67, 2.92, 3.01], [2.02, 5.17, 3.6], [0.67, 7.39, 4.24], [2.01, 1.57, 4.89], [0.67, 3.83, 5.51], [2.02, 6.05, 6.14], [0.67, 0.21, 6.77], [2.02, 2.47, 7.39], [0.67, 4.71, 8.04], [2.02, 6.94, 8.68], [0.67, 1.13, 9.27], [2.02, 3.37, 9.92], [0.68, 5.56, 10.6], [2.02, 7.89, 11.19], [0.66, 2.03, 11.74], [2.01, 6.02, 12.85], [0.67, 3.86, 13.43], [2.01, 1.65, 14.04], [0.68, 7.38, 14.67], [2.02, 5.14, 15.33], [0.66, 2.91, 15.94], [2.01, 0.68, 16.6], [0.67, 6.49, 17.22], [2.01, 4.24, 17.84], [0.67, 2.02, 18.47], [2.02, 7.86, 19.1], [0.67, 5.6, 19.71], [2.01, 3.36, 20.37], [0.67, 1.13, 21.0], [2.01, 6.95, 21.6], [0.67, 4.7, 22.25], [2.01, 8.73, 2.36], [0.67, 10.98, 3.0], [2.02, 13.23, 3.6], [0.67, 15.46, 4.24], [2.01, 9.64, 4.89], [0.67, 11.89, 5.51], [2.02, 14.11, 6.13], [0.67, 8.27, 6.77], [2.02, 10.53, 7.39], [0.67, 12.77, 8.04], [2.02, 15.0, 8.68], [0.68, 9.18, 9.27], [2.02, 11.44, 9.93], [0.65, 13.62, 10.57], [2.02, 15.95, 11.14], [0.67, 10.05, 11.74], [2.01, 13.88, 12.77], [0.65, 11.86, 13.44], [2.01, 9.56, 13.98], [0.63, 15.43, 14.69], [2.01, 13.16, 15.35], [0.67, 10.94, 15.94], [2.02, 8.72, 16.56], [0.67, 14.55, 17.22], [2.01, 12.29, 17.84], [0.67, 10.07, 18.46], [2.02, 15.92, 19.1], [0.67, 13.66, 19.72], [2.01, 11.42, 20.38], [0.67, 9.2, 21.0], [2.01, 15.01, 21.6], [0.67, 12.76, 22.25], [4.7, 8.73, 2.36], [3.36, 10.98, 3.0], [4.7, 13.23, 3.6], [3.36, 15.46, 4.24], [4.7, 9.63, 4.89], [3.36, 11.89, 5.51], [4.7, 14.11, 6.14], [3.36, 8.27, 6.77], [4.7, 10.53, 7.39], [3.36, 12.77, 8.04], [4.71, 15.0, 8.68], [3.36, 9.18, 9.27], [4.7, 11.44, 9.92], [3.38, 13.62, 10.57], [4.71, 15.95, 11.19], [3.36, 10.05, 11.74], [4.71, 14.04, 12.83], [3.37, 11.86, 13.44], [4.68, 9.58, 13.99], [3.4, 15.44, 14.69], [4.7, 13.21, 15.33], [3.36, 10.94, 15.94], [4.7, 8.72, 16.56], [3.36, 14.55, 17.22], [4.7, 12.3, 17.84], [3.36, 10.07, 18.46], [4.7, 15.92, 19.1], [3.36, 13.66, 19.72], [4.7, 11.42, 20.37], [3.36, 9.2, 21.0], [4.7, 15.01, 21.6], [3.36, 12.76, 22.25], [-3.36, 7.84, 13.22]], "top_of_the_easiest_route_A": [[-2.02, 10.11, 0.55], [-0.67, 12.27, 1.1], [-2.02, 14.61, 1.68], [-0.67, 10.58, 22.92], [-2.02, 8.24, 23.51], [-0.67, 14.14, 24.06], [0.67, 2.05, 0.55], [2.02, 4.21, 1.1], [0.67, 6.54, 1.68], [2.02, 2.51, 22.92], [0.67, 0.18, 23.51], [2.02, 6.08, 24.06], [0.67, 10.11, 0.55], [2.02, 12.27, 1.1], [0.67, 14.61, 1.68], [2.02, 10.58, 22.92], [0.67, 8.24, 23.51], [2.02, 14.14, 24.06], [3.36, 10.11, 0.55], [4.7, 12.27, 1.1], [3.36, 14.61, 1.68], [4.7, 10.58, 22.92], [3.36, 8.24, 23.51], [4.7, 14.14, 24.06], [-0.67, 8.73, 2.36], [-2.02, 10.98, 3.01], [-0.67, 13.23, 3.6], [-2.02, 15.45, 4.24], [-0.67, 9.63, 4.89], [-2.01, 11.89, 5.51], [-0.67, 14.11, 6.14], [-2.02, 8.26, 6.76], [-0.66, 10.53, 7.38], [-2.01, 12.77, 8.04], [-0.67, 14.99, 8.69], [-2.0, 9.19, 9.24], [-0.67, 11.43, 9.93], [-2.01, 13.62, 10.61], [-0.67, 15.95, 11.2], [-1.98, 10.1, 11.72], [-0.68, 14.08, 12.85], [-2.01, 11.93, 13.41], [-0.63, 9.64, 14.05], [-2.02, 15.46, 14.67], [-0.68, 13.21, 15.33], [-2.02, 10.97, 15.94], [-0.67, 8.73, 16.57], [-2.02, 14.56, 17.22], [-0.68, 12.3, 17.84], [-2.02, 10.08, 18.47], [-0.68, 15.92, 19.1], [-2.02, 13.66, 19.71], [-0.68, 11.42, 20.37], [-2.02, 9.2, 21.0], [-0.67, 15.01, 21.6], [-2.02, 12.76, 22.25], [2.02, 0.67, 2.36], [0.67, 2.92, 3.01], [2.02, 5.17, 3.6], [0.67, 7.39, 4.24], [2.02, 1.57, 4.89], [0.67, 3.83, 5.51], [2.02, 6.05, 6.14], [0.67, 0.2, 6.77], [2.02, 2.47, 7.38], [0.68, 4.7, 8.04], [2.02, 6.93, 8.68], [0.67, 1.12, 9.26], [2.02, 3.37, 9.92], [0.68, 5.55, 10.6], [2.02, 7.89, 11.19], [0.67, 2.0, 11.74], [2.01, 6.02, 12.85], [0.68, 3.84, 13.43], [1.97, 1.56, 14.05], [0.69, 7.4, 14.67], [2.02, 5.14, 15.33], [0.67, 2.9, 15.93], [2.0, 0.67, 16.6], [0.67, 6.5, 17.22], [2.01, 4.24, 17.83], [0.66, 2.02, 18.46], [2.01, 7.86, 19.1], [0.67, 5.6, 19.71], [2.01, 3.36, 20.37], [0.67, 1.14, 21.0], [2.01, 6.95, 21.6], [0.67, 4.7, 22.25], [2.02, 8.73, 2.36], [0.67, 10.98, 3.01], [2.02, 13.23, 3.59], [0.67, 15.45, 4.24], [2.02, 9.63, 4.89], [0.68, 11.89, 5.51], [2.02, 14.1, 6.12], [0.68, 8.27, 6.77], [2.02, 10.53, 7.39], [0.67, 12.77, 8.04], [2.02, 14.98, 8.66], [0.68, 9.18, 9.27], [2.02, 11.43, 9.93], [0.67, 13.61, 10.61], [2.0, 15.93, 11.06], [0.67, 10.04, 11.76], [1.98, 14.04, 12.86], [0.67, 11.92, 13.41], [2.02, 9.59, 13.99], [0.63, 15.43, 14.73], [2.01, 13.18, 15.35], [0.68, 10.97, 15.94], [2.02, 8.74, 16.56], [0.66, 14.55, 17.23], [2.01, 12.3, 17.84], [0.67, 10.08, 18.47], [2.01, 15.92, 19.11], [0.67, 13.66, 19.72], [2.01, 11.42, 20.38], [0.67, 9.2, 21.0], [2.02, 15.01, 21.6], [0.67, 12.76, 22.26], [4.7, 8.73, 2.36], [3.36, 10.98, 3.01], [4.7, 13.23, 3.6], [3.36, 15.45, 4.23], [4.7, 9.63, 4.89], [3.36, 11.89, 5.5], [4.7, 14.11, 6.14], [3.36, 8.27, 6.78], [4.7, 10.53, 7.38], [3.36, 12.76, 8.04], [4.71, 14.99, 8.67], [3.36, 9.18, 9.28], [4.7, 11.43, 9.92], [3.37, 13.61, 10.61], [4.74, 15.93, 11.14], [3.36, 10.05, 11.75], [4.74, 14.04, 12.84], [3.36, 11.91, 13.42], [4.68, 9.58, 13.99], [3.38, 15.42, 14.72], [4.71, 13.2, 15.33], [3.36, 10.96, 15.94], [4.69, 8.74, 16.56], [3.35, 14.55, 17.22], [4.69, 12.31, 17.85], [3.35, 10.08, 18.47], [4.7, 15.92, 19.1], [3.36, 13.66, 19.74], [4.7, 11.42, 20.37], [3.36, 9.2, 21.0], [4.7, 15.01, 21.6], [3.36, 12.76, 22.26], [-2.64, 8.11, 12.93]]}, "run_times": ["search for forms and paths on the learned potential PET-MAD, 12 runs (108 to 153 atoms): 2 to 435 s each on 8 vCPUs (AMD EPYC, Intel Xeon).", "search for forms and paths on the learned potential PET-MAD (153 atoms): 1,821 s on 16 vCPUs (AMD EPYC).", "r²SCAN relaxations of forms, paths and saddles in the DFT code, 12 runs (152 to 153 atoms): 357 to 1,295 s each on 16 vCPUs (AMD EPYC, Intel Xeon).", "r²SCAN single point, with a search for lower electronic states, in the DFT code, 11 runs (152 to 153 atoms): 68 to 80 s each on one H100.", "PBEsol stresses of the perfect crystal, for its lattice, in the DFT code (1 atoms): 6 s on 16 vCPUs (AMD EPYC).", "PBEsol single point, with a search for lower electronic states, in the DFT code, 2 runs (108 to 152 atoms): 22 to 33 s each on one H100.", "RPBE stresses of the perfect crystal, for its lattice, in the DFT code (1 atoms): 5 s on 16 vCPUs (AMD EPYC).", "RPBE single point, with a search for lower electronic states, in the DFT code, 2 runs (108 to 152 atoms): 24 to 34 s each on one H100.", "PBEsol single point, with a search for lower electronic states, in the DFT code, 8 runs (108 to 153 atoms): 155 to 2,950 s each on 16 vCPUs (AMD EPYC, Intel Xeon).", "RPBE single point, with a search for lower electronic states, in the DFT code, 8 runs (108 to 153 atoms): 250 to 2,028 s each on 16 vCPUs (AMD EPYC, AMD EPYC 9755, Intel Xeon).", "r²SCAN single point, with a search for lower electronic states, in the DFT code, 5 runs (108 to 152 atoms): 495 to 1,565 s each on 16 vCPUs (AMD EPYC, Intel Xeon, Intel Xeon 6975P-C).", "r²SCAN relaxations of forms, paths and saddles in the DFT code, 4 runs (108 to 109 atoms): 280 to 502 s each on 8 vCPUs (AMD EPYC, AMD EPYC 9755, Intel Xeon).", "r²SCAN single point, with a search for lower electronic states, in the DFT code (108 atoms): 37 s on one H200."]}